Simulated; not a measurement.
{"property": "segregation of a dopant, solute or vacancy to a planar fault", "host": "BN", "host_structure": "zinc-blende", "fault": "intrinsic stacking fault on (1 1 1)", "guest": "Ga on a site of B, neutral", "series": ["Guests on sites of B at the intrinsic stacking fault on (1 1 1) in zinc-blende BN"], "definition": "A segregation energy is that of the cell with the guest at a site, less that with it at the reference, 10.7 Å from the fault's middle. A negative one means that the fault binds the guest. The record is for this charge alone, which needn't be the stable one.", "method": "r²SCAN, with plane waves and PAW, in a fixed periodic cell of 264 sites, in which the faults lie 23 Å apart and the guest 8.8 Å from its images. The learned potential PET-MAD, which knows no charge, relaxed 24 starts, with the guest or its neighbours pushed off each site. r²SCAN relaxed every atom, from each ideal site, shaken and without symmetry. The plane waves faded out smoothly about a cutoff of 510 eV, with Gaussian smearing of 0.01 eV, and energies are taken to zero width. The k-mesh was 3×3×1, shifted off Γ. The DFT code's search for lower electronic states ran on each final structure, and included magnetic ones. HSE06 and PBEsol repeated the main sites as single points on r²SCAN's structures, at 480 and 480 eV. The structures were scaled by 0.999 for PBEsol, which brings the pure host to that functional's own volume. There is no spin–orbit coupling, and no vibration or temperature. Neighbours are listed out to 1.91 Å, or to 1.22 times the nearest one's distance if that is more.", "known_errors": "No segregation energy has been checked against a measurement. Wider or longer cells moved ten guests' energies by 0.003 eV (3%) on average, and at most by 0.019. A search with about three times the starts, and harder shakes, changed one of 32 cases drawn at random by over 0.01 eV: an interstitial H, by 0.08. None of those guests had a lone pair.", "segregation_energy_on_the_site_nearest_the_fault's_middle_eV": {"r2SCAN": -0.312, "HSE06": -0.306, "PBEsol": -0.291}, "agreement": "The methods agree on the sign. They span 0.021, or 7% of their mean size.", "sites": [{"height_ang": 0.26, "segregation_energy_eV": {"r2SCAN": -0.312, "HSE06": -0.306, "PBEsol": -0.291}, "r2SCAN": {"without_the_guest": {"stacking": "hexagonal", "neighbours_ang": "3 N at 1.566, 1 N at 1.574", "bader_charge_e": 2.26}, "neighbours_ang": "4 N at 1.796", "move_off_the_site_ang": 0.0, "bader_charge_e": 1.74, "gap_on_a_mesh_that_misses_the_band_edges_eV": 5.3}}, {"height_ang": -1.84, "segregation_energy_eV": {"r2SCAN": -0.138, "HSE06": -0.134, "PBEsol": -0.134}, "r2SCAN": {"without_the_guest": {"stacking": "hexagonal", "neighbours_ang": "3 N at 1.564, 1 N at 1.575", "bader_charge_e": 2.26}, "neighbours_ang": "4 N at 1.788", "move_off_the_site_ang": 0.01, "bader_charge_e": 1.72, "gap_on_a_mesh_that_misses_the_band_edges_eV": 5.29}}, {"height_ang": 2.36, "segregation_energy_eV": {"r2SCAN": -0.157}, "r2SCAN": {"without_the_guest": {"stacking": "cubic", "neighbours_ang": "4 N at 1.564", "bader_charge_e": 2.27}, "neighbours_ang": "4 N at 1.793", "move_off_the_site_ang": 0.01, "bader_charge_e": 1.74, "gap_on_a_mesh_that_misses_the_band_edges_eV": 5.3}}, {"height_ang": -3.93, "segregation_energy_eV": {"r2SCAN": 0.019}, "r2SCAN": {"without_the_guest": {"stacking": "cubic", "neighbours_ang": "4 N at 1.563", "bader_charge_e": 2.26}, "neighbours_ang": "4 N at 1.786", "move_off_the_site_ang": 0.0, "bader_charge_e": 1.72, "gap_on_a_mesh_that_misses_the_band_edges_eV": 5.28}}, {"height_ang": -10.18, "segregation_energy_eV": {"r2SCAN": 0.0}, "r2SCAN": {"without_the_guest": {"stacking": "cubic", "neighbours_ang": "4 N at 1.563", "bader_charge_e": 2.26}, "neighbours_ang": "4 N at 1.787", "move_off_the_site_ang": 0.0, "bader_charge_e": 1.72, "gap_on_a_mesh_that_misses_the_band_edges_eV": 5.31}}, {"height_ang": 10.7, "role": "the reference", "stands_at_eV": 0.0, "r2SCAN": {"without_the_guest": {"stacking": "cubic", "neighbours_ang": "4 N at 1.563", "bader_charge_e": 2.26}, "neighbours_ang": "4 N at 1.787", "move_off_the_site_ang": 0.0, "bader_charge_e": 1.72, "gap_on_a_mesh_that_misses_the_band_edges_eV": 5.32}}], "change_in_the_fault's_energy_for_each_percent_of_those_sites_mJ_per_m2": {"about": "It's an estimate for dilute guests spread at random, with no segregation. One part sums the energies on the 4 atomic planes of B nearest the fault, and is uncertain by about 0.6, from the reference alone. The other is from the fault's own stress, as each per cent changes the lattice by +0.274%, taken as alike along all axes.", "r2SCAN": -9.2, "its_parts": {"from_the_sites": -16.7, "from_the_lattice": 7.5}}, "relaxation_volume_at_the_reference_from_the_cell's_pressure_r2SCAN_ang3": 9.7, "clean_fault_r2SCAN": {"energy_mJ_per_m2": 208, "expansion_along_the_normal_ang": 0.037, "volume_for_each_site_ang3": 5.89}, "perfect_crystal_r2SCAN": {"space_group": "F-43m (216)", "unstrained_cell_to_which_the_indices_refer": {"a_ang": 3.61, "b_ang": 3.61, "c_ang": 3.61, "alpha": 90.0, "beta": 90.0, "gamma": 90.0}, "bulk_modulus_at_fixed_shape_and_sites_GPa": 391, "unstrained_gap_eV": 5.0}, "structures_r2SCAN": {"about": "The atoms are those nearest the guest, in Å from it, with z along the fault's normal.", "cell_ang": [[7.657, -4.421, 0.0], [0.0, 8.842, 0.0], [0.0, 0.0, 22.962]], "at_a_height_of_0.26_ang": ["Ga 0.000 0.000 0.000", "N 0.000 0.000 1.794", "N -1.463 -0.845 -0.609", "N 0.000 1.689 -0.609", "N 1.463 -0.845 -0.609", "B 1.280 2.266 -0.017", "B 2.603 -0.025 -0.017", "B -1.323 -2.242 -0.017", "B 1.323 -2.242 -0.017", "B -2.603 -0.025 -0.017", "B -1.280 2.266 -0.017", "N 0.000 0.000 -2.616", "B -1.289 -0.744 2.157", "B 0.000 1.488 2.157", "B 1.289 -0.744 2.157", "B -1.322 -0.763 -2.139", "B 0.000 1.526 -2.139", "B 1.322 -0.763 -2.139"], "at_the_reference": ["Ga 0.000 0.000 0.000", "N 1.456 0.840 -0.605", "N 0.000 -1.681 -0.605", "N -1.456 0.840 -0.605", "N 0.000 0.000 1.788", "B 1.319 2.242 -0.019", "B 2.602 0.021 -0.019", "B -1.282 -2.264 -0.019", "B 1.282 -2.264 -0.019", "B -2.601 0.021 -0.019", "B -1.319 2.242 -0.019", "B -1.287 -0.743 2.142", "B 1.287 -0.743 2.142", "B 0.000 1.487 2.142", "B 1.318 0.761 -2.127", "B 0.000 -1.521 -2.127", "B -1.318 0.761 -2.127"]}, "run_times": ["r²SCAN relaxation of the perfect crystal, in the DFT code (2 atoms): 6 s on 8 vCPUs (AMD EPYC).", "r²SCAN relaxation of a fault, with single points of it and of the perfect crystal, in the DFT code (22 atoms): 34 s on 16 vCPUs (AMD EPYC).", "a search of a guest's sites and forms on the learned potential PET-MAD (264 atoms): 366 s on 16 vCPUs (AMD EPYC).", "r²SCAN runs of the wide cell without a guest, in the DFT code, 2 runs (264 atoms): 15 to 66 s each on 16 vCPUs (AMD EPYC).", "r²SCAN relaxation and single point of a guest at one site, in the DFT code, 6 runs (264 atoms): 196 to 402 s each on 16 vCPUs (AMD EPYC, Intel Xeon).", "HSE06 single points on r²SCAN's structures, in the DFT code (264 atoms): 56 s on one H100.", "PBEsol search for the perfect crystal's volume, in the DFT code (2 atoms): 4 s on 8 vCPUs (AMD EPYC).", "PBEsol single points on r²SCAN's structures, in the DFT code, 3 runs (264 atoms): 98 to 157 s each on 16 vCPUs (AMD EPYC, Intel Xeon)."]}